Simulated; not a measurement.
{"series": "Sn clusters on graphene", "what_changes": "the number of atoms", "about": "These values are gathered from the members' own records, and the series may have further members that aren't given here. A pair of members is compared in the methods that have both. The methods disagree on it if two put it in opposite orders, each by more than any stated margin, and it's otherwise too close to tell if one is within that margin. Signs are counted likewise. A percentage is null where the mean size is within the margin. Agreement between methods doesn't show that they're right.", "quantities": [{"quantity": "binding of the last atom, against a lone adatom, in eV", "methods_and_checks": ["Slab DFT in our DFT code, on the lowest flat and heaped clusters that a search with learned potentials and DFT found. Each semilocal method relaxed those, and any hybrid's or VASP's values are single points. A positive binding is a gain. One that breaks or much stretches a bond of the slab counts as reacted, and is used only where no other was found, or where most clusters react. A cluster is heaped if an atom sits on top of others, or stands over 1.2 Å above one and clearly further from the slab, so an upright one counts. Any other is called flat, and can be tilted, puckered or even three-dimensional. Either may be a saddle. This method missed our own marks against measurements. In r²SCAN+rVV10, dimers' binding on metals had a median error of 47% (0.09 eV; always guessing the measured median gives 34%), too strong in 6 of 14, with the right sign in 10 of 11 changes over 0.1 eV. Lone atoms' binding, nearly all on metals, had a median error of 26% (0.53 eV; always guessing the measured median gives 15%), too strong in 21 of 26, with the right sign in 48 of 62 changes over 0.1 eV. Whether the flat cluster of six is the lower gave the observed wetting in 50 of 59 pairs, and wrongly said 'wets' in 9 and 'does not wet' in 0, while guessing that metals alone are wetted gets 50. No nitride, silica or passivated face was among these. The search can miss a form's lowest cluster, and the slab, its mesh or a sheet's cell can be too small. A search of twice the effort from another seed, on 25 random pairs whose surface mostly stays intact, ended over 0.1 eV lower for 8 of 129 structures and as much higher for 1 (by at most 1.2 eV, or 11% of that one's binding against free atoms). It found 6 forms that the first hadn't, and missed 3. With a denser mesh (and a metal one layer thicker) or a wider sheet, the binding per atom of 12 clusters of four against free atoms moved by at most 0.09 eV (2%). Heaped less flat moved by at most 0.11 eV (10% of its mean size), but for one case whose new search missed the lowest heap, by 2.0 eV."], "members": [{"member": "2 atoms", "note": "Its own record lists doubts.", "r²SCAN+rVV10": 2.02, "PBEsol": 2.09, "rev-vdW-DF2": 2.03}, {"member": "3 atoms", "note": "Its own record lists doubts.", "r²SCAN+rVV10": 2.71, "PBEsol": 2.85, "rev-vdW-DF2": 2.61}, {"member": "4 atoms", "note": "Its own record lists doubts.", "r²SCAN+rVV10": 3.24, "PBEsol": 3.5, "rev-vdW-DF2": 3.25}, {"member": "5 atoms", "note": "Its own record lists doubts.", "r²SCAN+rVV10": 2.67, "PBEsol": 3.02, "rev-vdW-DF2": 2.56}, {"member": "6 atoms", "note": "Its own record lists doubts.", "r²SCAN+rVV10": 3.23, "PBEsol": 3.44, "rev-vdW-DF2": 3.08}], "agreement": {"margin": 0.05, "all methods": {"on_each_member's_sign": {"agree": 5, "disagree": 0}, "on_each_pair's_order": {"agree": 8, "disagree": 0, "too_close_to_tell": 2}}, "PBEsol against r²SCAN+rVV10": {"on_each_member's_sign": {"agree": 5, "disagree": 0}, "on_each_pair's_order": {"agree": 8, "disagree": 0, "too_close_to_tell": 2}, "mean_difference": 0.206, "mean_absolute_difference_as_percent_of_the_mean_size": 7.4, "mean_absolute_difference_in_changes_between_members_as_percent_of_their_mean_size": 22.7}, "rev-vdW-DF2 against r²SCAN+rVV10": {"on_each_member's_sign": {"agree": 5, "disagree": 0}, "on_each_pair's_order": {"agree": 8, "disagree": 0, "too_close_to_tell": 2}, "mean_difference": -0.068, "mean_absolute_difference_as_percent_of_the_mean_size": 2.7, "mean_absolute_difference_in_changes_between_members_as_percent_of_their_mean_size": 14.7}}}, {"quantity": "heaped less flat, for the whole cluster (positive if flat is lower), in eV", "methods_and_checks": ["Slab DFT in our DFT code, on the lowest flat and heaped clusters that a search with learned potentials and DFT found. Each semilocal method relaxed those, and any hybrid's or VASP's values are single points. A positive binding is a gain. One that breaks or much stretches a bond of the slab counts as reacted, and is used only where no other was found, or where most clusters react. A cluster is heaped if an atom sits on top of others, or stands over 1.2 Å above one and clearly further from the slab, so an upright one counts. Any other is called flat, and can be tilted, puckered or even three-dimensional. Either may be a saddle. This method missed our own marks against measurements. In r²SCAN+rVV10, dimers' binding on metals had a median error of 47% (0.09 eV; always guessing the measured median gives 34%), too strong in 6 of 14, with the right sign in 10 of 11 changes over 0.1 eV. Lone atoms' binding, nearly all on metals, had a median error of 26% (0.53 eV; always guessing the measured median gives 15%), too strong in 21 of 26, with the right sign in 48 of 62 changes over 0.1 eV. Whether the flat cluster of six is the lower gave the observed wetting in 50 of 59 pairs, and wrongly said 'wets' in 9 and 'does not wet' in 0, while guessing that metals alone are wetted gets 50. No nitride, silica or passivated face was among these. The search can miss a form's lowest cluster, and the slab, its mesh or a sheet's cell can be too small. A search of twice the effort from another seed, on 25 random pairs whose surface mostly stays intact, ended over 0.1 eV lower for 8 of 129 structures and as much higher for 1 (by at most 1.2 eV, or 11% of that one's binding against free atoms). It found 6 forms that the first hadn't, and missed 3. With a denser mesh (and a metal one layer thicker) or a wider sheet, the binding per atom of 12 clusters of four against free atoms moved by at most 0.09 eV (2%). Heaped less flat moved by at most 0.11 eV (10% of its mean size), but for one case whose new search missed the lowest heap, by 2.0 eV."], "members": [{"member": "3 atoms", "note": "Its own record lists doubts.", "r²SCAN+rVV10": 0.09, "PBEsol": 0.02, "rev-vdW-DF2": 0.1}, {"member": "4 atoms", "note": "Its own record lists doubts.", "r²SCAN+rVV10": 0.34, "PBEsol": 0.12, "rev-vdW-DF2": 0.31}, {"member": "5 atoms", "note": "Its own record lists doubts.", "r²SCAN+rVV10": -0.8, "PBEsol": -1.08, "rev-vdW-DF2": -0.86}, {"member": "6 atoms", "note": "Its own record lists doubts.", "r²SCAN+rVV10": -1.37, "PBEsol": -1.61, "rev-vdW-DF2": -1.24}], "agreement": {"margin": 0.05, "all methods": {"on_each_member's_sign": {"agree": 3, "disagree": 0, "too_close_to_tell": 1}, "on_each_pair's_order": {"agree": 6, "disagree": 0}}, "PBEsol against r²SCAN+rVV10": {"on_each_member's_sign": {"agree": 3, "disagree": 0, "too_close_to_tell": 1}, "on_each_pair's_order": {"agree": 6, "disagree": 0}, "mean_difference": -0.203, "mean_absolute_difference_as_percent_of_the_mean_size": 31.2, "mean_absolute_difference_in_changes_between_members_as_percent_of_their_mean_size": 10.8}, "rev-vdW-DF2 against r²SCAN+rVV10": {"on_each_member's_sign": {"agree": 4, "disagree": 0}, "on_each_pair's_order": {"agree": 6, "disagree": 0}, "mean_difference": 0.0125, "mean_absolute_difference_as_percent_of_the_mean_size": 8.8, "mean_absolute_difference_in_changes_between_members_as_percent_of_their_mean_size": 10.1}}}]}